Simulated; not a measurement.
{"material": "R-3 CrI₃(0001) on Fm-3m Rb₂Te(111)", "family": "junctions of semiconductors and insulators", "design": {"substrate": "Rb2Te", "film": "CrI3", "fit": 1}, "method": "One abrupt interface between two stoichiometric slabs in vacuum, at 0 K, with the film strained to the substrate. Indices are on the axes of each space group's standard setting. Each crystal was relaxed beforehand in r²SCAN+rVV10 in VASP. The learned potential PET-MAD ranked its faces and endings, and with D3 chose the arrangement, and but for magnetic metals and some other magnets set the film's thinning and inner displacements and each slab's far face, which DFT holds as they are. r²SCAN+rVV10 in our DFT code (PAW, 480 eV, dipole correction) relaxed up to 6 Å on each side of the interface, and the same atoms of each slab alone, for up to three pairs of endings. The values are those of the pair with the highest work of separation less the cost of its two cuts, which is the potential's less what the bare slabs gain in DFT. Band edges are those of the unstrained bulk crystals in HSE06, plus any spin–orbit shift from r²SCAN in VASP, lined up by the atoms' potentials in each slab's middle, and followed to the interface along any field there.", "check_against_measurements": {"summary": "The valence offsets were compared with published measurements on 103 pairs, whatever face was measured, and the conduction offsets on 40, many of them derived from measured gaps. They were 0.91 and 0.93 eV off (root mean square). Half of the valence offsets were within 0.38 eV, but 19 missed by over 1 eV, and the worst by 3.9 eV. Sorted afterwards, those with a face that is said to be made neutral by a partly filled plane, or with a warning of a field, did no better than predicting no change, and those with a gap of over 6 eV were about 1.2 eV off. The work and the dipole are unchecked. About a fifth of the library was added after this comparison: most of its magnets, ordered alloys and semimetals, every crystal of over 24 atoms, and those with Pr, Nd or a noble gas.", "properties": {"valence offset": {"bar": "missed, with a mean error in a change of 0.92 eV, against a bar of 0.35 and 1.76 for predicting no change", "least_change_taken_as_resolved": "0.95 eV"}, "conduction offset": {"bar": "missed, with a mean error in a change of 0.70 eV, against a bar of 0.35 and 1.42 for predicting no change", "least_change_taken_as_resolved": "0.95 eV"}}}, "known_limit": "Our DFT code often warns that a k-mesh, which is shifted off Γ, lacks the crystal's symmetry. For 107 bulk crystals with that warning, the HSE06 gaps were within 0.1 eV of VASP's. Its effect on the slabs is untested.", "warnings": ["HSE06 can miss a magnet's gap by over 1 eV. It makes those of iron(III)'s and chromium(III)'s oxides too wide, and those of manganese(II)'s compounds too narrow.", "Nothing tests how far the two crystals would react in time, or whether this interface could be grown. Other faces, endings or oxygen contents can give very different values."], "caution": "Some of these results are doubtful; see the notes after them.", "substrate": {"formula": "Rb2Te", "space_group": "Fm-3m", "lattice_lengths_A": [8.488, 8.488, 8.488], "face": "(111)", "cells_in_the_ending": 1, "outer_planes_before_relaxing": "Rb, Te at 1.2 Å, Rb at 2.5 Å", "on_the_relaxed_bare_face": "each element's outermost atom lies at a depth of 0.0 Å for Rb and 1.2 Å for Te", "hse06_gap_eV": 2.52, "r2scan_rvv10_gap_without_spin_orbit_coupling_eV": 2.21, "spin_orbit_coupling_included": true, "bare_ionisation_energy_eV": 3.53, "bare_electron_affinity_eV": 1.01}, "film": {"formula": "CrI3", "space_group": "R-3", "lattice_lengths_A": [6.891, 6.891, 19.985], "face": "(0001)", "cells_in_the_ending": 1, "outer_planes_before_relaxing": "I₃, Cr₂ at 1.6 Å", "on_the_relaxed_bare_face": "each element's outermost atom lies at a depth of 0.0 Å for I and 1.5 Å for Cr", "note": "The lattice lengths are the unstrained crystal's, and the bare levels the strained film's.", "hse06_gap_eV": 1.48, "r2scan_rvv10_gap_without_spin_orbit_coupling_eV": 1.33, "spin_orbit_coupling_included": true, "bare_ionisation_energy_eV": 5.98, "bare_electron_affinity_eV": 4.51}, "fit": "3 cells of CrI₃(0001) on 4 of Rb₂Te(111), with [1-100] along [10-1], in 124.8 Å² and 144 atoms; the film is strained by +0.6% and +0.6% in the plane and −0.6% along its normal", "values": {"valence_offset_eV": -0.81, "conduction_offset_eV": -1.86, "work_of_separation_J_per_m2": 0.22, "shortest_distance_across_A": 3.57, "interface_dipole_eV": 1.64, "alignment": "staggered (type II), with the lower conduction edge in CrI₃ and the higher valence edge in Rb₂Te"}, "standard_errors": {}, "definitions": {"valence_offset_eV": "The film's valence edge less the substrate's.", "conduction_offset_eV": "The film's conduction edge less the substrate's.", "work_of_separation_J_per_m2": "The energy to part the interface into two relaxed slabs, with the film still strained.", "shortest_distance_across_A": "The shortest distance between an atom of the substrate and one of the film.", "interface_dipole_eV": "How far joining raises the film's levels against the substrate's, from where a common vacuum level puts them."}, "search": ["the learned potential PET-MAD, with D3's dispersion, relaxed 32 placings, and has a work of separation of 0.22 J/m² for this one", "Rb₂Te ends, before relaxing and in one cell of its face, in Rb, Te at 1.2 Å, Rb at 2.5 Å", "CrI₃ ends, before relaxing and in one cell of its face, in I₃, Cr₂ at 1.6 Å", "the potential has no spin, and was given Al in place of Cr", "in the search, magnetic CrI₃ kept its bulk's structure throughout"], "other_endings": [], "bonding": "shortest distance across 3.57 Å (I–Rb, the film's atom first); contacts within 1.17 times their covalent radii and 0.7 Å of both atoms' shortest: I–Rb 5.6 per nm² at 3.57–3.94 Å", "magnetism": ["bulk CrI₃ is ferromagnetic, with 3.2 µB on Cr and 3.0 µB for each formula unit, which came lowest from 8 collinear starts in VASP's r²SCAN before it was relaxed, by 2 meV for each magnetic atom; longer and non-collinear orders weren't tried, and the real crystal's may differ", "in our DFT code's spheres, which differ from VASP's, its magnetic atoms nearest the interface have 3.1 to 3.2 µB on Cr, against 3.1 µB on Cr at the bare face; inside the slab they have 3.1 µB on Cr", "CrI₃'s spin–orbit shifts are for one arbitrary direction of its spins", "with spins started as in the bulk, the joined cell has 72.0 µB, and its parts 72.0"], "moments_of_the_structures_atoms_bohr_magnetons": [-0.0, -0.0, -0.0, -0.0, -0.0, -0.0, -0.0, -0.01, -0.0, -0.0, -0.11, -0.0, -0.0, -0.0, -0.0, -0.0, -0.0, -0.0, -0.0, -0.01, -0.0, -0.0, -0.11, 0.0, -0.0, -0.0, -0.0, -0.0, -0.0, -0.0, -0.0, -0.01, -0.0, -0.0, -0.1, 0.0, -0.0, -0.0, -0.0, -0.0, -0.0, -0.0, -0.0, -0.01, -0.0, -0.0, -0.12, 0.0, -0.07, -0.07, -0.07, 3.08, 3.07, -0.07, -0.07, -0.07, -0.07, -0.07, -0.07, 3.08, 3.08, -0.07, -0.07, -0.07, -0.07, -0.07, -0.07, 3.08, 3.08, -0.07, -0.07, -0.07, -0.08, -0.08, -0.08, 3.14, 3.16, -0.07, -0.07, -0.07, -0.07, -0.07, -0.07, 3.08, 3.07, -0.07, -0.07, -0.07, -0.07, -0.07, -0.07, 3.08, 3.08, -0.07, -0.07, -0.07, -0.07, -0.07, -0.07, 3.08, 3.08, -0.07, -0.07, -0.07, -0.07, -0.08, -0.07, 3.2, 3.13, -0.07, -0.08, -0.07, -0.07, -0.07, -0.07, 3.08, 3.07, -0.07, -0.07, -0.07, -0.07, -0.07, -0.07, 3.08, 3.08, -0.07, -0.07, -0.07, -0.07, -0.07, -0.07, 3.08, 3.08, -0.07, -0.07, -0.07, -0.08, -0.08, -0.08, 3.15, 3.12, -0.07, -0.06, -0.06], "structure": {"cell_A": [[12.005, 0.0, 0.0], [-6.002, 10.396, 0.0], [0.0, 0.0, 57.6]], "symbols": "Rb Te Rb Rb Te Rb Rb Te Rb Rb Te Rb Rb Te Rb Rb Te Rb Rb Te Rb Rb Te Rb Rb Te Rb Rb Te Rb Rb Te Rb Rb Te Rb Rb Te Rb Rb Te Rb Rb Te Rb Rb Te Rb I I I Cr Cr I I I I I I Cr Cr I I I I I I Cr Cr I I I I I I Cr Cr I I I I I I Cr Cr I I I I I I Cr Cr I I I I I I Cr Cr I I I I I I Cr Cr I I I I I I Cr Cr I I I I I I Cr Cr I I I I I I Cr Cr I I I I I I Cr Cr I I I", "substrate_atoms": 48, "positions_from_the_learned_potential_A": [[-0.0, 3.47, 7.07], [-0.0, 0.0, 8.25], [3.01, 1.74, 9.51], [0.0, 0.0, 11.95], [3.0, 1.73, 13.17], [0.0, 3.47, 14.4], [3.0, 1.73, 16.85], [-0.0, 3.47, 18.07], [0.0, 0.0, 19.3], [-0.01, 3.45, 21.81], [5.99, 10.36, 22.91], [3.02, 1.7, 24.02], [-3.0, 8.67, 7.07], [-3.0, 5.2, 8.25], [0.0, 6.94, 9.51], [-3.0, 5.2, 11.95], [-0.0, 6.93, 13.17], [-3.0, 8.66, 14.4], [-0.0, 6.93, 16.85], [-3.0, 8.66, 18.07], [-3.0, 5.2, 19.3], [-3.01, 8.61, 21.79], [9.02, 5.16, 22.92], [-0.01, 6.95, 24.25], [6.0, 3.47, 7.07], [6.0, 0.0, 8.25], [9.01, 1.74, 9.51], [6.0, 0.0, 11.95], [9.0, 1.73, 13.17], [6.0, 3.47, 14.4], [9.0, 1.73, 16.85], [6.0, 3.47, 18.07], [6.0, 0.0, 19.3], [6.03, 3.47, 21.79], [0.0, 10.37, 22.88], [8.96, 1.67, 24.34], [3.0, 8.67, 7.07], [3.0, 5.2, 8.25], [6.01, 6.94, 9.51], [3.0, 5.2, 11.95], [6.0, 6.93, 13.17], [3.0, 8.66, 14.4], [6.0, 6.93, 16.85], [3.0, 8.66, 18.07], [3.0, 5.2, 19.3], [3.01, 8.64, 21.77], [3.01, 5.2, 22.9], [6.04, 6.92, 24.28], [4.85, 0.97, 50.53], [8.75, 0.78, 50.53], [0.63, 7.89, 50.53], [0.74, 10.14, 48.99], [-1.26, 6.68, 48.98], [6.64, 1.99, 47.43], [2.74, 9.11, 47.43], [-1.15, 8.93, 47.43], [2.85, 4.43, 43.92], [0.75, 7.71, 43.92], [4.64, 7.89, 43.92], [4.75, 10.14, 42.37], [2.74, 6.68, 42.36], [4.64, 5.45, 40.81], [0.74, 5.65, 40.81], [2.85, 8.93, 40.81], [0.85, 7.9, 37.3], [4.75, 0.78, 37.3], [8.64, 0.96, 37.3], [2.74, 6.68, 35.75], [0.74, 10.14, 35.74], [2.64, 8.92, 34.19], [4.74, 5.65, 34.19], [0.85, 5.47, 34.19], [4.85, 0.97, 30.68], [8.75, 0.78, 30.68], [0.63, 7.89, 30.68], [0.74, 10.14, 29.13], [-1.26, 6.68, 29.12], [6.64, 1.99, 27.57], [2.74, 9.11, 27.57], [-1.15, 8.93, 27.57], [4.85, 7.9, 50.53], [-3.25, 7.71, 50.53], [6.64, 4.42, 50.53], [6.75, 6.68, 48.99], [4.75, 3.21, 48.98], [6.64, 8.92, 47.43], [8.74, 5.65, 47.43], [4.86, 5.47, 47.43], [8.85, 0.97, 43.92], [6.75, 4.24, 43.92], [-1.37, 4.42, 43.92], [-1.26, 6.68, 42.37], [8.75, 3.21, 42.36], [10.64, 1.99, 40.81], [6.74, 2.18, 40.81], [-3.15, 5.47, 40.81], [6.85, 4.43, 37.3], [4.75, 7.71, 37.3], [-3.37, 7.89, 37.3], [8.75, 3.21, 35.75], [6.75, 6.68, 35.74], [8.64, 5.45, 34.19], [10.74, 2.18, 34.19], [6.86, 2.0, 34.19], [4.85, 7.9, 30.68], [-3.25, 7.71, 30.68], [6.64, 4.42, 30.68], [6.75, 6.68, 29.13], [4.75, 3.21, 29.12], [6.64, 8.92, 27.57], [8.74, 5.65, 27.57], [4.86, 5.47, 27.57], [-1.15, 4.43, 50.53], [2.75, 4.24, 50.53], [0.63, 0.96, 50.53], [0.74, 3.21, 48.99], [4.75, 10.14, 48.98], [0.64, 5.45, 47.43], [2.74, 2.18, 47.43], [-1.15, 2.0, 47.43], [-3.15, 7.9, 43.92], [0.75, 0.78, 43.92], [4.64, 0.96, 43.92], [4.75, 3.21, 42.37], [-3.26, 10.14, 42.36], [-1.36, 8.92, 40.81], [6.74, 9.11, 40.81], [2.85, 2.0, 40.81], [0.85, 0.97, 37.3], [-1.25, 4.24, 37.3], [2.63, 4.42, 37.3], [-3.26, 10.14, 35.75], [0.74, 3.21, 35.74], [2.64, 1.99, 34.19], [-1.26, 9.11, 34.19], [-5.15, 8.93, 34.19], [-1.15, 4.43, 30.68], [2.75, 4.24, 30.68], [0.63, 0.96, 30.68], [0.74, 3.21, 29.13], [4.75, 10.14, 29.12], [0.64, 5.45, 27.57], [2.74, 2.18, 27.57], [-1.15, 2.0, 27.57]], "relaxed_positions_A": [[-0.0, 3.47, 7.07], [-0.0, 0.0, 8.25], [3.01, 1.74, 9.51], [0.0, 0.0, 11.95], [3.0, 1.73, 13.17], [0.0, 3.47, 14.4], [3.0, 1.73, 16.85], [0.0, 3.47, 18.07], [0.0, 0.0, 19.3], [-0.01, 3.45, 21.79], [5.99, 10.36, 22.94], [3.02, 1.7, 24.09], [-3.0, 8.67, 7.07], [-3.0, 5.2, 8.25], [0.0, 6.94, 9.51], [-3.0, 5.2, 11.95], [0.0, 6.93, 13.17], [-3.0, 8.66, 14.4], [0.0, 6.93, 16.85], [-3.0, 8.66, 18.07], [-3.0, 5.2, 19.3], [-3.01, 8.61, 21.76], [9.01, 5.16, 22.97], [-0.02, 6.96, 24.3], [6.0, 3.47, 7.07], [6.0, 0.0, 8.25], [9.01, 1.74, 9.51], [6.0, 0.0, 11.95], [9.0, 1.73, 13.17], [6.0, 3.47, 14.4], [9.0, 1.73, 16.85], [6.0, 3.47, 18.07], [6.0, 0.0, 19.3], [6.03, 3.46, 21.77], [0.01, 10.37, 22.92], [8.96, 1.67, 24.38], [3.0, 8.67, 7.07], [3.0, 5.2, 8.25], [6.01, 6.94, 9.51], [3.0, 5.2, 11.95], [6.0, 6.93, 13.17], [3.0, 8.66, 14.4], [6.0, 6.93, 16.85], [3.0, 8.66, 18.07], [3.0, 5.2, 19.3], [3.01, 8.64, 21.76], [3.01, 5.2, 22.95], [6.04, 6.92, 24.33], [4.85, 0.97, 50.52], [8.75, 0.78, 50.52], [0.63, 7.89, 50.52], [0.74, 10.14, 48.97], [-1.26, 6.68, 48.96], [6.64, 1.99, 47.42], [2.74, 9.11, 47.42], [-1.15, 8.93, 47.42], [2.85, 4.43, 43.9], [0.75, 7.71, 43.9], [4.63, 7.89, 43.9], [4.74, 10.14, 42.35], [2.74, 6.68, 42.34], [4.64, 5.46, 40.8], [0.74, 5.65, 40.8], [2.85, 8.93, 40.8], [0.85, 7.9, 37.28], [4.75, 0.78, 37.28], [8.64, 0.96, 37.28], [2.74, 6.68, 35.73], [0.74, 10.14, 35.72], [2.64, 8.92, 34.18], [4.74, 5.65, 34.18], [0.85, 5.47, 34.18], [4.87, 0.97, 30.68], [8.75, 0.77, 30.66], [0.63, 7.9, 30.66], [0.75, 10.14, 29.1], [-1.26, 6.68, 29.11], [6.62, 1.99, 27.52], [2.75, 9.12, 27.5], [-1.14, 8.92, 27.51], [4.85, 7.9, 50.52], [-3.25, 7.71, 50.52], [6.64, 4.42, 50.52], [6.75, 6.68, 48.97], [4.74, 3.21, 48.96], [6.64, 8.92, 47.42], [8.74, 5.65, 47.42], [4.85, 5.47, 47.42], [8.85, 0.97, 43.9], [6.75, 4.24, 43.9], [-1.37, 4.42, 43.9], [-1.26, 6.68, 42.35], [8.75, 3.21, 42.34], [10.64, 1.99, 40.8], [6.74, 2.18, 40.8], [-3.15, 5.47, 40.8], [6.85, 4.43, 37.28], [4.75, 7.71, 37.28], [-3.37, 7.89, 37.28], [8.75, 3.21, 35.73], [6.75, 6.68, 35.72], [8.64, 5.46, 34.18], [10.74, 2.18, 34.18], [6.86, 2.0, 34.18], [4.85, 7.91, 30.67], [-3.25, 7.71, 30.67], [6.64, 4.42, 30.68], [6.75, 6.68, 29.12], [4.76, 3.22, 29.14], [6.65, 8.93, 27.53], [8.74, 5.66, 27.5], [4.83, 5.46, 27.55], [-1.15, 4.43, 50.52], [2.75, 4.24, 50.52], [0.63, 0.96, 50.52], [0.74, 3.21, 48.97], [4.74, 10.14, 48.96], [0.64, 5.46, 47.42], [2.74, 2.18, 47.42], [-1.15, 2.0, 47.42], [-3.16, 7.9, 43.9], [0.75, 0.78, 43.9], [4.63, 0.96, 43.9], [4.74, 3.21, 42.35], [-3.26, 10.14, 42.34], [-1.36, 8.92, 40.8], [6.74, 9.11, 40.8], [2.85, 2.0, 40.8], [0.85, 0.97, 37.28], [-1.25, 4.24, 37.28], [2.63, 4.42, 37.28], [-3.26, 10.14, 35.73], [0.74, 3.21, 35.72], [2.64, 1.99, 34.18], [-1.26, 9.11, 34.18], [-5.15, 8.93, 34.18], [-1.16, 4.44, 30.68], [2.76, 4.24, 30.71], [0.62, 0.95, 30.69], [0.74, 3.21, 29.16], [4.74, 10.14, 29.11], [0.67, 5.45, 27.57], [2.74, 2.15, 27.62], [-1.14, 2.0, 27.56]], "largest_force_eV_per_A": 0.063}, "notes_on_the_results": {"warnings": ["The joined cell has next to no gap in r²SCAN, so the offsets depend on how the states there are filled."]}, "run_times": ["structure search with the learned potential PET-MAD and D3 (144 atoms): 165 s on 16 vCPUs (AMD EPYC).", "r²SCAN+rVV10 potentials and edges of a bulk crystal in our DFT code, 2 runs (3 to 8 atoms): 4 to 17 s each on 16 vCPUs (AMD EPYC).", "HSE06 band edges of a bulk crystal in our DFT code, 2 runs (3 to 8 atoms): 5 to 21 s each on 16 vCPUs (AMD EPYC).", "r²SCAN+rVV10 relaxation of a slab in our DFT code (144 atoms): 2,223 s on 60 vCPUs (Intel Xeon).", "r²SCAN+rVV10 single point of a slab in our DFT code (144 atoms): 398 s on 60 vCPUs (Intel Xeon).", "r²SCAN+rVV10 relaxation of a slab in our DFT code, 2 runs (48 to 96 atoms): 50 to 88 s each on 16 vCPUs (Intel Xeon).", "r²SCAN+rVV10 single point of a slab in our DFT code, 2 runs (48 to 96 atoms): 33 to 80 s each on 16 vCPUs (Intel Xeon).", "r²SCAN+rVV10 relaxation of a slab in our DFT code, with no result as it stopped with an error, 2 runs: 2,104 to 6,056 s each on 16 vCPUs (Intel Xeon).", "r²SCAN+rVV10 single point of a slab in our DFT code, with no result as it stopped with an error, 2 runs: 883 to 928 s each on 16 vCPUs (Intel Xeon)."]}